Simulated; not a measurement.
{"formula": "GdAt3", "space_group": "R-3", "property": "magnetic ordering temperature, exchange couplings and magnons", "method": {"name": "r²SCAN+rVV10 fit to collinear orders' energies, with a classical Monte Carlo", "program": "The DFT code and UppASD 6.0.2", "known_error": "Our tests had too few crystals with such spins to give its error."}, "notes": ["The couplings are from the energies of collinear orders, with the relaxed crystal held. 14 runs were made, in cells of up to 32 atoms. The k-meshes have 16 to 27 points.", "The Curie–Weiss temperature is much rougher than an ordering temperature, and can have the wrong sign where couplings compete.", "With the same couplings, quantum spins S would have mean-field and Curie–Weiss temperatures (S + 1)/S times as large as these classical ones.", "The model leaves out the spins' dipolar energy, which matters where they order at a few kelvin.", "The values leave out spin–orbit coupling.", "The remaining notes are on the crystal's structure and ground state.", "Nearly all the compounds of At from which the hull is built are copies of like elements' compounds, so a missing competing phase is likelier than usual.", "Spin–orbit coupling, left out unless a result names it, is strong in At. In our r²SCAN tests it raised four astatides' formation energies by 0.2 eV per At atom, lowered KAtF₄'s by as much, and narrowed the astatides' gaps by up to 0.9 eV.", "The gap in r²SCAN+rVV10 is typically 20 to 30% too narrow, by our tests.", "With spin–orbit coupling a gap in r²SCAN+rVV10 is usually too narrow, so it needn't be nearer the real one than the gap without.", "r²SCAN+rVV10 can choose the wrong magnetic order, or give one to a crystal that really has none."], "caution": "Some of these results are doubtful; see the notes after them.", "structure": {"cell": {"a": 7.692, "c": 21.4}, "sites": [["Gd", "6c", 0, 0, 0.1663], ["At", "18f", 0.0009, 0.3373, 0.4141]], "relaxed_in": "r²SCAN+rVV10", "starting_structure": "a guess, made by putting other elements into another crystal's structure, with its cell estimated from like compounds, by learned potentials and a fit to DFT's volumes"}, "values": {"neel_temperature_K": null}, "ground_state": {"method": "r²SCAN+rVV10", "program": "dft", "energy_above_hull_meV_per_atom": 0, "magnetic_order": "antiferromagnetic"}, "notes_on_the_results": {"notes": ["The fit is too poor for any of the figures below to be given as a value. Such a misfit comes from couplings of more than two spins, from orbitals that are filled differently in different orders, or from longer couplings than could be fitted.", "They are fitted to E = −Σ J e·e over pairs of unit vectors, so a positive J favours parallel spins. There are 6 couplings, out to 8.9 Å, which take in those of longer bonds. Of the couplings, 4 are too small to tell from none, and taken as none. The fit misses the energies by 0.08 meV per spin, where those energies span 0.89 meV per spin. The spins are Gd 7.0 μB, by the orders' net moments.", "The chief couplings in meV, each with the first atom's number of such neighbours and how their spins lie: Gd–Gd −0.23 (3 at 4.44 Å, opposed), −0.05 (3 at 8.42 Å, opposed).", "All of one atom's couplings add up to: Gd +0.84 meV. In such a sum each counts as positive where it favours this order. In the model, parallel spins lie 0.84 meV per spin above this order, with the structure held.", "In the model this order is stable against every small turn, so no spiral, canting or other order lies lower.", "In a classical Monte Carlo (UppASD) it orders at 2.2 K, against 3.3 K in mean field. The Curie–Weiss temperature is −3.3 K for these classical spins.", "Magnons, by UppASD's linear spin-wave theory without anisotropy: their band is 0.24 meV wide, and long waves travel at 0.12 km/s."]}, "run_times": {"this_property": ["r²SCAN+rVV10 single point, 5 runs (spin-polarised): from 82 s (8 atoms, 3×3×3 k-mesh) to 6.8 min (16 atoms, 16 k-points) on 4 vCPUs (Intel Xeon), summing to 17 min.", "r²SCAN+rVV10 single point, 9 runs (spin-polarised): from 57 s (16 atoms, 18 k-points) to 4.1 min (32 atoms, 16 k-points) on 16 vCPUs, summing to 18 min.", "UppASD, classical Heisenberg Monte Carlo temperature scan with the model's ground state and spin waves (2 spins and 6 couplings per cell, supercells of some thousands of spins): 19 s on 16 vCPUs (AMD EPYC).", "Together these used 5.9 vCPU-hours."]}}